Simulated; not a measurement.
{"formula": "SrPt2O4", "space_group": "P-1", "property": "plasma frequency and Fermi velocity", "method": {"name": "r²SCAN", "program": "The DFT code and BoltzTraP2 26.3.1", "known_error": "In our tests on 28 metals, its plasma frequencies missed the measured ones by 13% in the median and were mostly too high, most of all in the magnets Fe and FeSn, at 1.7 and 2.6 times the measured."}, "notes": ["BoltzTraP2 interpolated the bands from 13568 irreducible k-points. The sums over the Fermi surface are at 300 K, without spin–orbit coupling. The plasma frequency is Drude's, unscreened. All electrons are taken to have one mean free path λ, which isn't calculated. Correlations that make electrons heavier are left out.", "These are the figures of the magnetic order that is given, and can change much with that order.", "The remaining notes are on the crystal's structure and ground state.", "Without a U, r²SCAN can turn an insulating oxide or halide with moments into a metal.", "r²SCAN can give a metal moments that are too large, or that the real one lacks, and can choose the wrong order."], "caution": "Some of these results are doubtful; see the notes after them.", "values": {"plasma_frequency_eV": 2.5, "rms_fermi_velocity_1e5_m_per_s": 4.38, "resistivity_times_mean_free_path_1e-16_ohm_m2": 53.5, "lowest_plasma_frequency_eV": 0.41, "highest_plasma_frequency_eV": 4.29, "resistivity_times_mean_free_path_along_best_axis_1e-16_ohm_m2": 20.5, "resistivity_times_mean_free_path_along_worst_axis_1e-16_ohm_m2": 274}, "structure": {"cell": {"a": 5.606, "b": 6.19, "c": 6.697, "alpha": 116.61, "beta": 95.93, "gamma": 109.68}, "sites": [["Sr", "2i", 0.3682, 0.7453, 0.6406], ["Pt", "1a", 0, 0, 0], ["Pt", "1b", 0, 0, 0.5], ["Pt", "1c", 0, 0.5, 0], ["Pt", "1e", 0.5, 0.5, 0], ["O", "2i", 0.037, 0.3727, 0.229], ["O", "2i", 0.138, 0.8983, 0.2226], ["O", "2i", 0.3525, 0.3144, 0.6553], ["O", "2i", 0.367, 0.1511, 0.9802]], "relaxed_in": "r²SCAN", "starting_structure": "a guess, made by putting other elements into another crystal's structure, and relaxing or resizing it with learned potentials"}, "ground_state": {"method": "r²SCAN", "program": "dft", "energy_above_hull_meV_per_atom": 0, "magnetic_order": "antiferromagnetic", "kind_of_order_is_decided_in_this_method": false}, "notes_on_the_results": {"notes": ["The plasma frequency is 4.29 eV along a, 0.47 at 24° from [011] and 0.41 at 8° from [01−1], with a root mean square of 2.50. On their own k-mesh, these sums have 0.17 states per eV and atom at the Fermi level.", "The resistivity times λ is 20.5 × 10⁻¹⁶ Ω m² at 3° from a, 267 at 15° from the normal to the ac plane and 274 at 15° from c, with a harmonic mean of 53.5.", "Its free electrons move almost only along one direction. Such a metal often opens a gap by a Peierls distortion, which needs a larger cell or less symmetry than the relaxation allows.", "The remaining notes are on the crystal's structure and ground state.", "The magnetic order is undecided, since the lowest states are too close to rank with confidence.", "Spin–orbit coupling takes the ground state's density of states at the Fermi level from 0.20 to 0.26 per eV per atom.", "The moments vanish in a run with spin–orbit coupling, so the magnetic order that is given may exist only without it."]}, "run_times": {"this_property": ["r²SCAN single point with band energies, 65 runs (28 atoms, 288 k-points, spin-polarised): from 2.4 min (bands at 399 k-points) to 4.5 min (bands at 320 k-points) on 16 vCPUs (AMD EPYC), summing to 3.6 h.", "BoltzTraP2, band interpolation and Boltzmann transport, 4 runs (28 atoms, 14 bands): from 4 s (106 irreducible k-points) to 20 s (2,210 irreducible k-points) on 4 vCPUs, summing to 34 s.", "BoltzTraP2, band interpolation and Boltzmann transport, 2 runs (28 atoms, 14 bands): 2.2 min (6,436 irreducible k-points) and 7.5 min (13,568 irreducible k-points) on 32 vCPUs (AMD EPYC).", "Together these used 63 vCPU-hours."]}}